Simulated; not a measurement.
{"formula": "Ra2EuB6O12", "space_group": "R-3", "property": "magnetic ground state among collinear orders", "method": {"name": "r²SCAN", "program": "dft", "known_error": "On compounds whose moments are Eu's in our tests, it told rightly whether a magnet has a net moment or is an antiferromagnet in 40 of 65, gave a net moment to 25 of the 51 antiferromagnets, and gave moments to all 6 that have no magnetic order."}, "notes": ["The moments are spins alone, and a site's is that within a sphere whose radius is about 0.4 of its atom's shortest bond.", "The values with spin–orbit coupling rest on a further run, with no atom moved and the spins started along c. All the others leave it out.", "Nearly all the compounds of Ra from which the hull is built are copies of like elements' compounds, so a missing competing phase is likelier than usual.", "r²SCAN can make the volume of a compound of divalent Eu 5% too small.", "r²SCAN can choose the wrong magnetic order in a metal."], "caution": "Some of these results are doubtful; see the notes after them.", "values": {"magnetic_order": "ferromagnetic", "kind_of_order_is_decided_in_this_method": false, "net_moment_μB_per_formula_unit": 7.0, "magnetisation_T": 0.28, "site_moments_μB": {"Eu": 6.74}, "spin_polarisation_at_fermi_level_percent": null, "with_spin_orbit": {"sizes_of_spin_moments_μB": {"Eu": 6.7}, "net_spin_moment_μB_per_formula_unit": 6.95}, "without_it_on_the_same_k_points": {"sizes_of_spin_moments_μB": {"Eu": 6.74}, "net_spin_moment_μB_per_formula_unit": 7.0}, "list_of_orders": [{"order": "parallel spins", "energy_meV_per_magnetic_atom": 0}, {"order": "spins opposed in none of the Eu–Eu pairs at 7.33 Å and all at 7.47 Å", "energy_meV_per_magnetic_atom": 0.3}, {"order": "spins opposed in 2/3 of the Eu–Eu pairs at 7.33 Å and 2/3 at 7.47 Å", "energy_meV_per_magnetic_atom": 0.3}, {"order": "spins opposed in 2/3 of the Eu–Eu pairs at 7.33 Å and 1/3 at 7.47 Å", "energy_meV_per_magnetic_atom": 0.3}]}, "structure": {"cell": {"a": 7.333, "c": 18.479}, "sites": [["Ra", "6c", 0, 0, 0.2084], ["Eu", "3a", 0, 0, 0], ["B", "18f", 0.0444, 0.2131, 0.5816], ["O", "18f", 0.0059, 0.7478, 0.0895], ["O", "18f", 0.0425, 0.2058, 0.4163]], "relaxed_in": "r²SCAN", "starting_structure": "a guess, made by putting other elements into another crystal's structure, with its cell estimated from like compounds, by learned potentials and a fit to DFT's volumes"}, "ground_state": {"method": "r²SCAN", "program": "dft", "energy_above_hull_meV_per_atom": 0}, "notes_on_the_results": {"notes": ["By their coarse meshes of k-points, the list's energies can be several meV off.", "The magnetic order is undecided, since the lowest states are too close to rank with confidence. One of them has opposed spins and no net moment, and the values are for another. The spins lie 7.3 Å or more apart and hardly couple, so they would be paramagnetic at all but the lowest temperatures.", "This is the lowest state found from six collinear starts. The list's distances and energies, per Eu, are from rougher runs with fewer k-points, on the structure relaxed from parallel spins.", "r²SCAN puts europium's filled 4f states too high, which often closes a gap, and then makes its magnetic order and spin polarisation unreliable. In that functional the crystal's electrons nearly fill whole bands, so the real one may well be a semiconductor.", "No value is given for the spin polarisation at the Fermi level, since the states vary too steeply with energy there for an average to describe them."]}}